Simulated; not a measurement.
{"subject": "a clean grain boundary", "material": "IrAl (CsCl type)", "boundary": "Σ75 (7-51)[11-2] symmetric tilt boundary", "method": "Plane-wave PAW DFT in our DFT code, at 0 K, without vibrations or spin–orbit coupling. The cell is a periodic bicrystal of 140 atoms, with two equivalent boundaries about 13 Å apart. r²SCAN relaxed its atoms (to 0.01 eV/Å, from a shaken start in place of the program's test for saddles) and its third vector, with the other two held at r²SCAN's bulk lattice. The boundary's energy is the bicrystal's excess over the perfect crystal, on the same k-points in the plane. The work of separation is the energy to part one boundary into two faces in the same repeat, so it has no plastic work and no larger reconstruction. The faces are as the cut leaves them, and may keep part of the boundary. r²SCAN relaxed the faces on a coarser mesh, and their energy is on the bicrystal's. The values in PBEsol and RPBE are single points on r²SCAN's structures, scaled evenly to each method's own bulk volume. The bicrystal's mesh has 40 k-points, a Gaussian smearing of 0.15 eV is extrapolated to none, and the smooth cutoff's middle is 570 eV in r²SCAN, 450 eV in PBEsol and 450 eV in RPBE. The search for lower electronic states was on for these energies.", "search": "Potentials only proposed the structures. 1,169 trials, many with annealing, varied the grains' slide and the boundary's number of atoms, in one coincidence cell alone, at the crystal's own composition. Most ran on the learned potential NEP89, and the learned potential PET-MAD ranked the best. The first two searches, which were independent, ended on the same energy. r²SCAN relaxed 4 candidates, and this is the lowest that ended soundly, or the simplest within 0.003 J/m² plus 0.7% of it. The cut is the weakest that the potential found among 118 flat and wavy ones.", "lab_check": "Our energies of conducting compounds' boundaries have no lab check, as we found no usable measurement.", "our_tests": "These are of samples from all our crystals. Of 62 boundaries searched again, about three times as long and from other seeds, 4 fell by 3 to 5% in energy and no other by over 1%. In 30, grains 1.7 times as thick changed the energy by 1.3% on average (at most 6.5%), and the excess volume by 0.03 Å (10% of its mean). Relaxing 13 again, with no symmetry and the program's own tolerances and test for saddles, left 12 within 0.5%, while one grain of the other transformed. On six, VASP's r²SCAN was within 3% of our DFT code's in the work of separation, and in the energy within 4%, or 0.003 J/m² for a twin of 0.02.", "doubts": ["Its work of separation is an upper bound, as a larger repeat or a further search may find a weaker cut."], "geometry": {"relation": "The upper grain is the lower one turned by 180° about the boundary's normal.", "disorientation_deg": 23.1, "lower_grain's_directions": {"x": "[11-2]", "y": "[354]"}, "r²SCAN_lattice_constants_A": [2.994, 2.994, 2.994], "in_series": ["symmetric tilt about [11-2], at 23.1° (the tilt angle, which is 0° on (1-10))"]}, "boundary_energy_J_m2": {"r²SCAN": 1.594, "PBEsol": 1.55, "RPBE": 1.352}, "work_of_separation_J_m2": {"r²SCAN": 2.97, "PBEsol": 3.16, "RPBE": 2.42}, "agreement": "The methods agree on the sign of the boundary's energy, and span 15% of r²SCAN's value. The methods agree on the sign of the work of separation, and span 25% of r²SCAN's value.", "r²SCAN_form": {"about": "A bond joins unlike atoms within 3.24 Å, so any between like atoms go uncounted. An atom is disturbed if its nearest shells, of twelve or more atoms, lie, as a root mean square, over a tenth of the shortest bond from their places in either grain. A hole's radius is the distance from its middle to the nearest nucleus. Counts are for one boundary.", "excess_volume_A3_per_A2": 0.48, "repeat_in_coincidence_cells": 1, "repeat's_area_A2": 77.6, "the_boundary's_plane_is": "no mirror or glide plane", "disturbed_atoms_per_nm2": 34.8, "net_bonds_missing_per_nm2": 14.2, "bonds_cut_in_separation_per_nm2": 23.2, "shortest_distances_A": {"bicrystal": {"Al–Al": 2.72, "Al–Ir": 2.36, "Ir–Ir": 2.5}, "bulk": {"Al–Al": 2.99, "Al–Ir": 2.59, "Ir–Ir": 2.99}}, "roomiest_hole's_radius_A": {"bicrystal": 2.18, "bulk": 1.67}}, "r²SCAN_sites": {"about": "The 12 most disturbed of the boundary's unlike sites, and then the bulk's.", "columns": ["element", "height_over_the_boundary_A", "in_each_repeat", "bonds", "shortest_bond_A", "mean_bond_A", "voronoi_volume_A3", "bader_charge_e"], "rows": [["Ir", 1.0, 1, 6, 2.48, 2.6, 14.6, -2.2], ["Al", 1.08, 1, 6, 2.48, 2.69, 16.0, 2.02], ["Al", -0.2, 1, 6, 2.36, 2.45, 13.0, 2.25], ["Al", -0.47, 1, 8, 2.66, 2.85, 17.9, 2.01], ["Ir", -1.49, 1, 6, 2.46, 2.62, 14.5, -1.9], ["Ir", -0.21, 1, 7, 2.45, 2.52, 13.0, -2.72], ["Ir", -0.86, 1, 7, 2.5, 2.64, 15.7, -2.52], ["Al", 0.02, 1, 8, 2.6, 2.78, 16.6, 2.08], ["Al", -1.67, 1, 6, 2.5, 2.57, 14.4, 2.16], ["Ir", 1.28, 1, 7, 2.42, 2.62, 14.8, -2.11], ["Al", -0.2, 1, 7, 2.53, 2.59, 13.9, 2.27], ["Ir", -0.26, 1, 8, 2.62, 2.71, 15.6, -2.32], ["Ir", "bulk", null, 8, 2.59, 2.59, 13.4, -2.33], ["Al", "bulk", null, 8, 2.59, 2.59, 13.4, 2.33]]}, "r²SCAN_other_forms": [{"repeat_in_coincidence_cells": 1, "boundary_energy_J_m2": 1.601, "excess_volume_A3_per_A2": 0.46}, {"repeat_in_coincidence_cells": 1, "boundary_energy_J_m2": 1.626, "excess_volume_A3_per_A2": 0.46}], "r²SCAN_structure": {"about": "The relaxed bicrystal, in Cartesian Å. One boundary lies at z = 12.58, and the other at about 0.", "cell": [[7.333, 0.0, 0.0], [3.666, 10.584, 0.0], [0.0, 0.0, 25.159]], "atoms": ["Al 3.73 3.82 0.02", "Ir 3.66 6.23 1.00", "Al 6.16 6.77 1.08", "Ir 8.55 7.86 1.28", "Al 3.72 8.71 1.36", "Ir 6.03 9.69 1.77", "Al 8.50 10.53 1.87", "Ir 7.31 0.87 1.95", "Al 2.39 1.71 2.00", "Al 7.29 3.50 2.03", "Ir 4.88 2.48 2.18", "Ir 2.42 4.15 2.56", "Al 4.91 4.96 2.72", "Ir 7.32 5.83 3.06", "Al 2.42 6.67 3.16", "Ir 4.88 7.54 3.37", "Al 7.34 8.35 3.50", "Ir 9.78 9.24 3.69", "Al 4.85 10.11 3.88", "Ir 3.65 0.35 4.06", "Al 6.09 1.24 4.13", "Ir 1.20 2.06 4.31", "Al 3.65 2.90 4.42", "Ir 6.09 3.74 4.66", "Al 8.56 4.58 4.82", "Ir 3.67 5.44 5.05", "Al 6.11 6.29 5.22", "Ir 8.58 7.14 5.45", "Al 3.68 7.97 5.59", "Ir 6.11 8.81 5.76", "Al 8.56 9.66 5.91", "Ir 3.67 10.52 6.07", "Al 2.43 0.79 6.23", "Ir 4.88 1.64 6.38", "Al 7.33 2.49 6.52", "Ir 2.44 3.34 6.71", "Al 4.89 4.19 6.92", "Ir 7.34 5.03 7.09", "Al 2.45 5.89 7.33", "Ir 4.91 6.72 7.51", "Al 7.36 7.56 7.72", "Ir 9.81 8.41 7.86", "Al 4.92 9.22 8.03", "Ir 7.34 10.08 8.12", "Al 6.15 0.35 8.26", "Ir 1.23 1.22 8.44", "Al 3.66 2.10 8.61", "Ir 6.14 2.91 8.72", "Al 8.58 3.79 8.94", "Ir 3.67 4.64 9.14", "Al 6.10 5.50 9.42", "Ir 8.59 6.30 9.57", "Al 3.67 7.09 9.97", "Ir 6.14 7.99 10.01", "Al 8.60 8.76 10.17", "Ir 3.68 9.66 10.23", "Al 6.16 10.53 10.30", "Ir 4.95 0.81 10.38", "Al 7.30 1.76 10.73", "Ir 2.43 2.58 10.79", "Al 4.94 3.36 10.91", "Ir 7.38 4.22 11.09", "Ir 4.98 5.73 11.72", "Al 2.47 4.90 12.10", "Ir 9.79 7.57 12.32", "Ir 7.41 9.38 12.37", "Al 4.93 8.44 12.37", "Ir 1.28 0.49 12.37", "Al 3.73 1.32 12.38", "Al 9.83 10.33 12.38", "Al 7.27 6.76 12.60", "Ir 7.34 4.35 13.58", "Al 4.84 3.81 13.65", "Ir 2.45 2.73 13.86", "Al 7.28 1.87 13.94", "Ir 4.97 0.89 14.35", "Al 2.50 0.06 14.45", "Ir 3.69 9.72 14.53", "Al 8.61 8.88 14.58", "Al 3.71 7.08 14.61", "Ir 6.12 8.10 14.76", "Ir 8.58 6.43 15.14", "Al 6.09 5.62 15.30", "Ir 3.68 4.75 15.63", "Al 8.58 3.91 15.74", "Ir 6.12 3.04 15.94", "Al 3.65 2.23 16.08", "Ir 1.22 1.35 16.27", "Al 6.15 0.47 16.46", "Ir 7.35 10.23 16.63", "Al 4.91 9.35 16.71", "Ir 9.80 8.52 16.89", "Al 7.35 7.68 17.00", "Ir 4.91 6.85 17.24", "Al 2.44 6.01 17.40", "Ir 7.33 5.15 17.63", "Al 4.89 4.29 17.80", "Ir 2.42 3.44 18.03", "Al 7.32 2.62 18.17", "Ir 4.89 1.78 18.34", "Al 2.44 0.92 18.49", "Ir 7.33 0.07 18.65", "Al 8.57 9.79 18.81", "Ir 6.12 8.95 18.96", "Al 3.66 8.09 19.10", "Ir 8.56 7.24 19.29", "Al 6.11 6.40 19.50", "Ir 3.66 5.55 19.67", "Al 8.55 4.69 19.91", "Ir 6.09 3.86 20.09", "Al 3.64 3.03 20.30", "Ir 1.19 2.17 20.44", "Al 6.08 1.36 20.61", "Ir 3.66 0.50 20.69", "Al 4.85 10.24 20.84", "Ir 9.77 9.37 21.01", "Al 7.34 8.49 21.18", "Ir 4.86 7.67 21.30", "Al 2.42 6.79 21.52", "Ir 7.33 5.95 21.72", "Al 4.90 5.09 22.00", "Ir 2.41 4.28 22.14", "Al 7.33 3.49 22.55", "Ir 4.86 2.59 22.59", "Al 2.40 1.82 22.75", "Ir 7.32 0.92 22.81", "Al 4.84 0.06 22.88", "Ir 6.05 9.78 22.96", "Al 3.70 8.82 23.31", "Ir 8.57 8.00 23.37", "Al 6.06 7.22 23.49", "Ir 3.62 6.36 23.67", "Ir 6.02 4.85 24.30", "Al 8.53 5.68 24.68", "Ir 1.21 3.01 24.90", "Ir 3.59 1.20 24.95", "Al 6.07 2.14 24.95", "Ir 9.72 10.09 24.95", "Al 7.26 9.27 24.95", "Al 1.17 0.25 24.96"]}, "run_times": ["search for the boundary's low forms, on the learned potential NEP89 (in LAMMPS) and the learned potential PET-MAD, 2 runs: 487 to 1,325 s each on 16 vCPUs (AMD EPYC, Intel Xeon).", "r²SCAN relaxation of the bulk, in our DFT code (2 atoms): 16 s on 16 vCPUs (AMD EPYC).", "r²SCAN relaxation of one form of the boundary, with single points of it and of the perfect crystal, in our DFT code, 4 runs (140 atoms): 300 to 664 s each on 32 vCPUs (AMD EPYC, Intel Xeon).", "r²SCAN single points of the bicrystal and the perfect crystal, in our DFT code, 3 runs (140 atoms): 1,431 to 1,762 s each on 32 vCPUs (AMD EPYC).", "search for the weakest cut, on the learned potential PET-MAD (140 atoms): 111 s on 16 vCPUs (AMD EPYC).", "r²SCAN relaxation and single point of the cleaved cell, in our DFT code (140 atoms): 1,227 s on 32 vCPUs (Intel Xeon).", "PBEsol relaxation of the bulk, in our DFT code (2 atoms): 14 s on 16 vCPUs (AMD EPYC).", "PBEsol single points of the bicrystal and the perfect crystal, in our DFT code (140 atoms): 652 s on 32 vCPUs (Intel Xeon).", "PBEsol single point of the cleaved cell, in our DFT code (140 atoms): 368 s on 32 vCPUs (Intel Xeon).", "RPBE relaxation of the bulk, in our DFT code (2 atoms): 12 s on 16 vCPUs (AMD EPYC).", "RPBE single points of the bicrystal and the perfect crystal, in our DFT code (140 atoms): 1,255 s on 32 vCPUs (Intel Xeon).", "RPBE single point of the cleaved cell, in our DFT code (140 atoms): 247 s on 32 vCPUs (AMD EPYC)."]}